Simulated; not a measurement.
{"series": "Adsorption of CoCp(CO)2 on the hydroxylated (100) faces of Si and Ge", "what_changes": "the share of Ge", "about": "These values are gathered from the members' own records, and the series may have further members that aren't given here. A pair of members is compared in the methods that have both. The methods disagree on it if two put it in opposite orders, each by more than any stated margin, and it's otherwise too close to tell if one is within that margin. Signs are counted likewise. A percentage is null where the mean size is within the margin. Agreement between methods doesn't show that they're right.", "quantities": [{"quantity": "adsorption energy, in eV", "methods_and_checks": ["Plane-wave PAW DFT, with one adsorbate in a periodic slab's cell. A learned potential proposed the poses, r²SCAN+rVV10 relaxed the best, and the other functionals took its lowest structure, which they relaxed again on metals and left as it was elsewhere, so another form may be lower in them. Each value is for the lowest structure found in which the adsorbate stays whole, counted from the clean slab and the free adsorbate, and is negative for binding. A member that reacted in every start, or in effect in its lowest structure, is missing. Reactions weren't searched for and no barrier was calculated, so a member with no remark on a lower product may be only metastable too. Members can also differ in their cell, as each one's coverage shows, and unlike surfaces in their slab's thickness and in how fully they're ended."], "members": [{"member": "Si(100)-(2×1), with one OH and one H on each dimer, and every OH on the same side of the row", "note": "0.8 per nm²; no bond to the surface; counted from a metastable form of the clean slab; its class is unchecked against measurements", "r²SCAN+rVV10": -0.6, "rev-vdW-DF2": -0.55, "RPBE-D3": -0.56, "HSE06-D3": -0.6, "ωB97M-V": -0.6}, {"member": "Si₀.₅Ge₀.₅(100), with OH on each dimer's Si and H on its Ge, on alternate sides of the row", "note": "0.8 per nm²; hydrogen-bonded; its class is unchecked against measurements", "r²SCAN+rVV10": -0.7, "rev-vdW-DF2": -0.63, "RPBE-D3": -0.65, "HSE06-D3": -0.71, "ωB97M-V": -0.69}, {"member": "Ge(100)-(2×1), with one OH and one H on each dimer, and every OH on the same side of the row", "note": "0.8 per nm²; no bond to the surface; the search also met a lower product of a reaction, at -1.01 eV in r²SCAN+rVV10; its class is unchecked against measurements", "r²SCAN+rVV10": -0.65, "rev-vdW-DF2": -0.58, "RPBE-D3": -0.59, "HSE06-D3": -0.62, "ωB97M-V": -0.61}], "agreement": {"margin": 0.05, "all methods": {"on_each_member's_sign": {"agree": 3, "disagree": 0}, "on_each_pair's_order": {"agree": 1, "disagree": 0, "too_close_to_tell": 2}}, "rev-vdW-DF2 against r²SCAN+rVV10": {"on_each_member's_sign": {"agree": 3, "disagree": 0}, "on_each_pair's_order": {"agree": 1, "disagree": 0, "too_close_to_tell": 2}, "mean_difference": 0.0633, "mean_absolute_difference_as_percent_of_the_mean_size": 9.7, "mean_absolute_difference_in_changes_between_members_as_percent_of_their_mean_size": 20.0}, "RPBE-D3 against r²SCAN+rVV10": {"on_each_member's_sign": {"agree": 3, "disagree": 0}, "on_each_pair's_order": {"agree": 1, "disagree": 0, "too_close_to_tell": 2}, "mean_difference": 0.05, "mean_absolute_difference_as_percent_of_the_mean_size": 7.7, "mean_absolute_difference_in_changes_between_members_as_percent_of_their_mean_size": 20.0}, "HSE06-D3 against r²SCAN+rVV10": {"on_each_member's_sign": {"agree": 3, "disagree": 0}, "on_each_pair's_order": {"agree": 1, "disagree": 0, "too_close_to_tell": 2}, "mean_difference": 0.00667, "mean_absolute_difference_as_percent_of_the_mean_size": 2.1, "mean_absolute_difference_in_changes_between_members_as_percent_of_their_mean_size": 40.0}, "ωB97M-V against r²SCAN+rVV10": {"on_each_member's_sign": {"agree": 3, "disagree": 0}, "on_each_pair's_order": {"agree": 1, "disagree": 0, "too_close_to_tell": 2}, "mean_difference": 0.0167, "mean_absolute_difference_as_percent_of_the_mean_size": 2.6, "mean_absolute_difference_in_changes_between_members_as_percent_of_their_mean_size": 40.0}}}]}